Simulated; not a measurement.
{"formula": "Sc4NTe3", "space_group": "Cmmm", "property": "Bader charges", "method": {"name": "r²SCAN, with Bader's analysis of the density", "program": "our DFT code", "known_error": "In our tests on over 100 crystals, our DFT code's and VASP's mean charges of an element differed by 0.01 e in the median, and by about 0.3 e at most, in perchlorates, where our DFT code's match a calculation with all the electrons."}, "notes": ["Sites are numbered by element in the order of the structure's list, and are given only where an element's atoms differ by 0.05 e or more.", "A Bader charge is not an oxidation state: in a salt it's usually smaller, and in an alloy it also counts how the atoms share the space.", "Our own script averages the atoms' charges, and gives any maximum of the density on a bond between two like atoms of a non-metal or metalloid to those atoms.", "Electrons between the atoms, as in an electride, count as an atom's unless the density has a maximum there.", "The values leave out spin–orbit coupling."], "caution": "The crystal's structure or ground state is in some doubt; see the notes after the results.", "structure": {"cell": {"a": 8.004, "b": 11.417, "c": 3.82}, "sites": [["Sc", "4g", 0.3068, 0, 0], ["Sc", "4j", 0, 0.3085, 0.5], ["N", "2c", 0.5, 0, 0.5], ["Te", "2d", 0, 0, 0.5], ["Te", "4e", 0.25, 0.25, 0]], "relaxed_in": "r²SCAN", "starting_structure": "a guess, made by putting other elements into a known structure and scaling its cell"}, "values": {"mean_charges_e": {"Sc": 1.54, "N": -2.11, "Te": -1.35}, "charges_of_unlike_sites_e": {"Te1": -1.22, "Te2": -1.42}, "mean_basin_volumes_Å3": {"Sc": 11.9, "N": 18.3, "Te": 36.2}}, "ground_state": {"method": "r²SCAN", "program": "our DFT code", "energy_above_hull_meV_per_atom": 236, "magnetic_order": "ferromagnetic", "kind_of_order_is_decided_in_this_method": false}, "notes_on_the_results": {"notes": ["The remaining notes are on the crystal's structure and ground state.", "The crystal's relaxation moved far from the starting structure.", "The magnetic order is undecided, since the lowest states are too close to rank with confidence. DFT often gives a metal weak moments that the real one lacks, so this one's may not be real."]}, "run_times": {"this_property": ["Our DFT code, r²SCAN single point with Bader charges (8 atoms, 528 k-points, spin-polarised): 27 s on 16 vCPUs (AMD EPYC)."]}}